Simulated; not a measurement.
{"formula": "VSe3", "space_group": "P2_1/m", "property": "altermagnetism and spin splitting", "method": {"name": "r²SCAN+rVV10", "program": "dft", "known_error": "Its classing of a given order agreed with a second analysis for all 137 antiferromagnets in our tests, so it is as sure as the calculated order and structure."}, "notes": ["These values belong to the calculated collinear order, which may well not be the real one, and another order would have others.", "In the calculated order, spins are opposed in all of the V1–V1 pairs at 3.45 Å and in all of the V2–V2 pairs at 3.45 Å. An element's sites are numbered as they come in the structure. The real crystal's pattern can be another.", "The remaining notes are on the crystal's structure and ground state.", "A non-collinear magnetic order, of which none was calculated, may be lower.", "Without a U, r²SCAN+rVV10 can turn an insulating sulfide or selenide with moments into a metal, as r²SCAN did GaV₄S₈ in our tests, though most such metals had no gap in HSE06 either.", "r²SCAN+rVV10 can give a metal moments that are too large, or that the real one lacks, and can choose the wrong order."], "caution": "The crystal's structure or ground state is in some doubt; see the notes after the results.", "values": {"is_altermagnet": false, "largest_spin_moment_within_a_sphere_μB": 1.31}, "structure": {"cell": {"a": 10.049, "b": 3.452, "c": 10.523, "beta": 107.21}, "sites": [["V", "2e", 0.0192, 0.25, 0.3222], ["V", "2e", 0.3596, 0.25, 0.7689], ["Se", "2e", 0.1209, 0.25, 0.5908], ["Se", "2e", 0.4434, 0.25, 0.1359], ["Se", "2e", 0.5494, 0.25, 0.3656], ["Se", "2e", 0.7718, 0.25, 0.1417], ["Se", "2e", 0.7829, 0.25, 0.6432], ["Se", "2e", 0.9445, 0.25, 0.8483]], "relaxed_in": "r²SCAN+rVV10", "starting_structure": "a guess, made by putting other elements into another crystal's structure, and relaxing or resizing it with learned potentials"}, "ground_state": {"method": "r²SCAN+rVV10", "program": "dft", "energy_above_hull_meV_per_atom": 48, "magnetic_order": "antiferromagnetic"}, "notes_on_the_results": {"notes": ["It isn't an altermagnet, since a translation takes one spin's atoms to the other's, which makes the two spins' bands the same at every k-point. None of the orders that were searched is one.", "The remaining notes are on the crystal's structure and ground state.", "In its magnetic order, a distortion shifts atoms by up to 0.01 Å, which is averaged out in the structure that is given."]}}